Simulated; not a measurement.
{"formula": "CeCmBr6", "space_group": "Amm2", "property": "effective masses", "method": {"name": "r²SCAN+rVV10 without spin–orbit coupling or phonons, as the bare bands' conductivity masses, averaged over each edge's carriers at 300 K", "program": "The DFT code and BoltzTraP2 26.3.1"}, "notes": ["The layers lie in the ab plane.", "A carrier's mass is the harmonic mean over directions.", "The distance to the next band is the least at one k-point, among the states within 0.1 eV of the edge.", "The masses are averaged over magnetic domains.", "The moments are held in their order, which a real crystal may have lost at 300 K. Another order, even of nearly the same energy, can halve or double a heavy mass.", "Values are capped at 50 mₑ. A heavier mass is only rough, and the interpolation's noise can make it far too light.", "In reality an actinide's 5f bands are much changed by spin–orbit coupling and by correlation, which are left out, so the figures for any edge that is made of them are only a rough guide.", "The remaining notes are on the crystal's structure and ground state.", "Nearly all the compounds of Cm from which the hull is built are copies of like elements' compounds, so a missing competing phase is likelier than usual.", "r²SCAN leaves the 4f electron of trivalent Ce at the Fermi level, which can make an insulator a metal. A partly filled 4f shell has several states in r²SCAN, and a calculation can end in one that is up to 0.1 eV per atom above the lowest.", "r²SCAN+rVV10 can choose the wrong magnetic order, or give one to a crystal that really has none."], "caution": "Some of these results are doubtful; see the notes after them.", "values": {"electron_mass_mₑ": "over 50", "electron_masses_by_direction_mₑ": {"along a": "over 50", "along c": "over 50", "along b": "over 50"}, "electron_mass_within_layers_mₑ": "over 50", "electron_density_of_states_mass_mₑ": 25, "effective_density_of_conduction_states_at_300_K_per_cm3": 3.1e+21, "distance_to_the_next_conduction_band_of_its_spin_eV": 0.03, "hole_mass_mₑ": "over 50", "hole_masses_by_direction_mₑ": {"along c": "over 50", "along a": "over 50", "along b": "over 50"}, "hole_mass_within_layers_mₑ": "over 50", "hole_density_of_states_mass_mₑ": 21, "effective_density_of_valence_states_at_300_K_per_cm3": 2.4e+21, "distance_to_the_next_valence_band_of_its_spin_eV": 1.22}, "structure": {"cell": {"a": 9.154, "b": 4.118, "c": 12.629}, "sites": [["Ce", "2a", 0, 0, 0], ["Cm", "2b", 0.5, 0, 0.4849], ["Br", "2a", 0, 0, 0.6644], ["Br", "2b", 0.5, 0, 0.8247], ["Br", "4c", 0.1874, 0, 0.3865], ["Br", "4c", 0.3171, 0, 0.0971]], "relaxed_in": "r²SCAN+rVV10", "starting_structure": "a guess, made by putting other elements into another crystal's structure, with its cell estimated from like compounds, by learned potentials and a fit to DFT's volumes"}, "ground_state": {"method": "r²SCAN+rVV10", "program": "dft", "energy_above_hull_meV_per_atom": 6, "magnetic_order": "antiferromagnetic", "kind_of_order_is_decided_in_this_method": false}, "notes_on_the_results": {"notes": ["Electrons: 94 mₑ along a, 330 along c and 410 along b, with a harmonic mean of 190. Within the layers the mass runs from 94 mₑ along a to 410 along b, with a harmonic mean of 150. Their density-of-states mass, with all bands and valleys, is 24.9 mₑ. At the edge's own wavevector, the next band of its spin lies 0.04 eV higher. Among the states within 0.1 eV of the edge, that vertical distance falls to about 0.03 eV.", "Holes: 110 mₑ along c, 130 along a and 470 along b, with a harmonic mean of 160. Within the layers the mass runs from 130 mₑ along a to 470 along b, with a harmonic mean of 200. Their density-of-states mass, with all bands and valleys, is 20.7 mₑ. At the edge's own wavevector, the next band of its spin lies 1.62 eV lower. Among the states within 0.1 eV of the edge, that vertical distance falls to about 1.22 eV.", "The gap of these bands, 1.02 eV, is well under HSE06's, 3.82, so their edges may be other states than the real ones, or have other shapes.", "The conduction band may be cerium's 4f, which r²SCAN misplaces.", "The magnetic cell is twice as large as the crystal's primitive cell. That folds the bands, so the next band can be the same one, brought from another wavevector.", "The remaining notes are on the crystal's structure and ground state.", "The magnetic order is undecided, since the lowest states are too close to rank with confidence.", "Beside the open 4f shell of trivalent Ce, the gap in r²SCAN+rVV10 usually opens at the 4f levels, and one of this size was typically a third of HSE06's in our tests."], "on_the_method": {"known_error": "We have no test on magnets or on bands as narrow as its electrons' and holes', whose masses depend strongly on the functional, and whose real carriers often hop as small polarons."}}, "run_times": {"this_property": ["r²SCAN+rVV10 single point with band energies, 4 runs (16 atoms, 80 k-points, spin-polarised): from 3.1 min (bands at 40 k-points) to 7.2 min (bands at 320 k-points) on 16 vCPUs, summing to 18 min.", "BoltzTraP2, band interpolation and Boltzmann transport (16 atoms, 8 bands, 40 irreducible k-points): 3 s on 4 vCPUs (AMD EPYC).", "Together these used 4.7 vCPU-hours."]}}